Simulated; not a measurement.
{"formula": "GaAl4P5", "space_group": "Imm2", "property": "Bader charges", "method": {"name": "r²SCAN, with Bader's analysis of the density", "program": "our DFT code", "known_error": "In our tests on over 100 crystals, our DFT code's and VASP's mean charges of an element differed by 0.01 e in the median, and by about 0.3 e at most, in perchlorates, where our DFT code's match a calculation with all the electrons."}, "notes": ["Sites are numbered by element in the order of the structure's list, and are given only where an element's atoms differ by 0.05 e or more.", "A Bader charge is not an oxidation state: in a salt it's usually smaller, and in an alloy it also counts how the atoms share the space.", "Our own script averages the atoms' charges, and gives any maximum of the density on a bond between two like atoms of a non-metal or metalloid to those atoms.", "The remaining notes are on the crystal's structure and ground state.", "The gap in r²SCAN is typically 20 to 30% too narrow, by our tests."], "structure": {"cell": {"a": 3.873, "b": 19.354, "c": 5.471}, "sites": [["Ga", "2a", 0, 0, 0], ["Al", "4d", 0, 0.1998, 0.0002], ["Al", "4d", 0, 0.4002, 0], ["P", "2b", 0, 0.5, 0.7497], ["P", "4d", 0, 0.0999, 0.7497], ["P", "4d", 0, 0.3, 0.7502]], "relaxed_in": "r²SCAN", "starting_structure": "a guess, made by putting other elements into another crystal's structure, and relaxing or resizing it with learned potentials"}, "values": {"mean_charges_e": {"Ga": 0.92, "Al": 2.19, "P": -1.93}, "charges_of_unlike_sites_e": {"P1": -1.55, "P2": -1.87, "P3": -2.19}, "mean_basin_volumes_Å3": {"Ga": 14.8, "Al": 6.3, "P": 33.0}}, "ground_state": {"method": "r²SCAN", "program": "our DFT code", "energy_above_hull_meV_per_atom": 2, "magnetic_order": "none"}, "run_times": {"this_property": ["Our DFT code, r²SCAN single point with Bader charges (10 atoms, 240 k-points): 20 s on 4 vCPUs (AMD EPYC)."]}}